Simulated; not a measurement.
{"property": "segregation of a dopant, solute or vacancy to a planar fault", "host": "GaSb", "host_structure": "zinc-blende", "fault": "antiphase boundary on (1 1 0)", "guest": "Zr on a site of Ga, at a charge of +1", "series": ["Guests on sites of Ga at the antiphase boundary on (1 1 0) in zinc-blende GaSb"], "definition": "A segregation energy is that of the cell with the guest at a site, less that with it at the reference, 7.6 Å from the fault's middle. A negative one means that the fault binds the guest. The two elements change places across the boundary, so that as built like atoms bond, as many of each. The cell has a uniform background of opposite charge, and no free carriers. The record is for this charge alone, which needn't be the stable one.", "method": "r²SCAN in VASP 6.6.1, with plane waves and PAW, in a fixed periodic cell of 128 sites, in which the faults lie 17 Å apart and the guest 10.6 Å from its images. The learned potential PET-MAD, which knows no charge, relaxed 16 starts, with the guest or its neighbours pushed off each site. r²SCAN relaxed every atom, from each ideal site, shaken and without symmetry. It took the PAW files Sb_GW, Ga and Zr_sv, and our own optimiser moved the atoms. Any Bader charges are critic2's, on VASP's grid, and any moments are within the PAW spheres. The plane waves had a cutoff of 350 eV, with Gaussian smearing of 0.01 eV, and energies are taken to zero width. The k-mesh was 2×2×1, shifted off Γ. Each final structure was run with and without spin, unless it had closed shells and a gap of over 0.4 eV, and the lower state kept. HSE06 and PBEsol repeated the main sites as single points on r²SCAN's structures, at 350 and 350 eV. The structures were scaled by 0.999 for PBEsol, which brings the pure host to that functional's own volume. HSE06 began from r²SCAN's spin, at the one k-point (¼, ¼, ¼) and with a coarser grid for the orbitals, and its energies add r²SCAN's change from those to its own mesh and grid. There is no spin–orbit coupling, and no vibration or temperature. Neighbours are listed out to 3.24 Å, or to 1.22 times the nearest one's distance if that is more. The clean fault's and the perfect crystal's values are from smaller cells, with their own meshes and cutoffs. VASP's warning BRMIX is harmless where it comes from starting a charged cell with neutral atoms' densities.", "known_errors": "No segregation energy has been checked against a measurement. Wider or longer cells moved ten guests' energies by 0.003 eV (3%) on average, and at most by 0.019. A search with about three times the starts, and harder shakes, changed one of 32 cases drawn at random by over 0.01 eV: an interstitial H, by 0.08. None of those guests had a lone pair. Any checks and tests that are quoted were made in another program, our DFT code, on like cells. On 33 cases in semiconductors, the two programs' segregation energies differed on average by 0.005 eV (2%) in r²SCAN and 0.004 (2%) in HSE06, and at most by 0.04 of 1.5 eV.", "segregation_energy_on_the_site_nearest_the_fault's_middle_eV": {"r2SCAN": 0.469, "HSE06": 0.446, "PBEsol": 0.463}, "agreement": "The methods agree on the sign. They span 0.023, or 5% of their mean size.", "lowest_site_near_the_fault": {"height_ang": -3.27, "segregation_energy_eV": {"r2SCAN": -0.025, "HSE06": -0.022, "PBEsol": -0.028}}, "sites": [{"height_ang": -0.99, "segregation_energy_eV": {"r2SCAN": 0.469, "HSE06": 0.446, "PBEsol": 0.463}, "r2SCAN": {"without_the_guest": {"neighbours_ang": "1 Ga at 2.433, 3 Sb at 2.671"}, "neighbours_ang": "1 Ga at 2.685, 1 Sb at 2.812, 2 Sb at 2.830", "move_off_the_site_ang": 0.13, "bader_charge_e": 1.5, "gap_on_a_mesh_that_misses_the_band_edges_eV": 0.43}}, {"height_ang": -3.27, "segregation_energy_eV": {"r2SCAN": -0.025, "HSE06": -0.022, "PBEsol": -0.028}, "r2SCAN": {"without_the_guest": {"neighbours_ang": "2 Sb at 2.652, 1 Sb at 2.658, 1 Sb at 2.670"}, "neighbours_ang": "3 Sb at 2.811, 1 Sb at 2.827", "move_off_the_site_ang": 0.06, "bader_charge_e": 1.5, "gap_on_a_mesh_that_misses_the_band_edges_eV": 0.44}}, {"height_ang": -5.43, "segregation_energy_eV": {"r2SCAN": -0.02}, "r2SCAN": {"without_the_guest": {"neighbours_ang": "4 Sb at 2.655"}, "neighbours_ang": "1 Sb at 2.806, 3 Sb at 2.814", "move_off_the_site_ang": 0.03, "bader_charge_e": 1.5, "gap_on_a_mesh_that_misses_the_band_edges_eV": 0.53}}, {"height_ang": -7.59, "role": "the reference", "stands_at_eV": 0.0, "r2SCAN": {"without_the_guest": {"neighbours_ang": "4 Sb at 2.656"}, "neighbours_ang": "4 Sb at 2.811", "move_off_the_site_ang": 0.02, "bader_charge_e": 1.5, "gap_on_a_mesh_that_misses_the_band_edges_eV": 0.54}}], "clean_fault_r2SCAN": {"energy_mJ_per_m2": 201, "expansion_along_the_normal_ang": 0.016, "volume_for_each_site_ang3": 28.86}, "perfect_crystal_r2SCAN": {"space_group": "F-43m (216)", "unstrained_cell_to_which_the_indices_refer": {"a_ang": 6.133, "b_ang": 6.133, "c_ang": 6.133, "alpha": 90.0, "beta": 90.0, "gamma": 90.0}, "bulk_modulus_at_fixed_shape_and_sites_GPa": 54, "unstrained_gap_on_its_own_denser_mesh_eV": 0.44}, "structures_r2SCAN": {"about": "The atoms are those nearest the guest, in Å from it, with z along the fault's normal.", "cell_ang": [[8.673, -6.133, 0.0], [8.673, 6.133, 0.0], [0.0, 0.0, 34.724]], "at_a_height_of_-0.99_ang": ["Zr 0.000 0.000 0.000", "Ga 0.000 -1.632 2.132", "Sb 0.000 -1.599 -2.314", "Sb 2.346 1.578 -0.117", "Sb -2.347 1.578 -0.118", "Sb -0.001 -0.142 4.347", "Sb 2.178 3.071 2.286", "Sb -2.179 3.070 2.286", "Ga 4.405 -0.146 0.077", "Ga -4.406 -0.146 0.077", "Ga -2.215 -3.097 -2.249", "Ga 2.215 -3.097 -2.249", "Sb -2.193 -3.133 2.259", "Sb 2.193 -3.133 2.259", "Ga 0.000 0.020 -4.455", "Ga 2.189 3.139 -2.297", "Ga -2.190 3.139 -2.298"], "at_the_reference": ["Zr 0.000 0.000 0.000", "Sb -0.001 -1.599 -2.310", "Sb -2.283 1.643 -0.009", "Sb 0.000 -1.604 2.311", "Sb 2.282 1.643 -0.009", "Ga 4.386 -0.009 -0.005", "Ga -4.386 -0.009 -0.005", "Ga -2.211 -3.104 2.199", "Ga 2.211 -3.104 2.200", "Ga 2.210 -3.100 -2.214", "Ga -2.211 -3.101 -2.214", "Ga -2.181 3.118 2.224", "Ga 2.180 3.117 2.224", "Ga 0.000 0.063 4.410", "Ga 2.180 3.120 -2.239", "Ga -2.181 3.121 -2.239", "Ga -0.001 0.033 -4.435"]}, "run_times": ["r²SCAN relaxation of the perfect crystal, in VASP (2 atoms): 129 s on 16 vCPUs (AMD EPYC).", "a search of a boundary's structures on the learned potential PET-MAD (32 atoms): 47 s on 16 vCPUs (AMD EPYC).", "r²SCAN relaxation of a fault, with single points of it and of the perfect crystal, in VASP (32 atoms): 2,581 s on 32 vCPUs (AMD EPYC).", "a search of a guest's sites and forms on the learned potential PET-MAD (128 atoms): 80 s on 16 vCPUs (AMD EPYC).", "r²SCAN runs of the wide cell without a guest, in VASP, 2 runs (128 atoms): 459 to 2,312 s each on 32 vCPUs (AMD EPYC).", "r²SCAN relaxation and single point of a guest at one site, in VASP, 4 runs (128 atoms): 1,182 to 1,673 s each on 32 vCPUs (AMD EPYC, Intel Xeon).", "HSE06 single points on r²SCAN's structures, in VASP, 3 runs (128 atoms): 1,158 to 1,468 s each on 32 vCPUs (AMD EPYC).", "PBEsol search for the perfect crystal's volume, in VASP (2 atoms): 32 s on 16 vCPUs (AMD EPYC).", "PBEsol single points on r²SCAN's structures, in VASP, 3 runs (128 atoms): 520 to 2,337 s each on 32 vCPUs (AMD EPYC)."]}